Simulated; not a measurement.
{"series": "Adsorption of single atoms on hydroxylated MgO(111), with 13.1 bridging OH per nm²", "what_changes": "the element", "about": "These values are gathered from the members' own records, and the series may have further members that aren't given here. A pair of members is compared in the methods that have both. The methods disagree on it if two put it in opposite orders, each by more than any stated margin, and it's otherwise too close to tell if one is within that margin. Signs are counted likewise. A percentage is null where the mean size is within the margin. Agreement between methods doesn't show that they're right.", "quantities": [{"quantity": "adsorption energy, in eV", "methods_and_checks": ["Plane-wave PAW DFT, with one adsorbate in a periodic slab's cell. A learned potential proposed the poses, r²SCAN+rVV10 relaxed the best, and the other functionals took its lowest structure, which they relaxed again on metals and left as it was elsewhere, so another form may be lower in them. Each value is for the lowest structure found in which the adsorbate stays whole, counted from the clean slab and the free adsorbate, and is negative for binding. A member that reacted in every start, or in effect in its lowest structure, is missing. Reactions weren't searched for and no barrier was calculated, so a member with no remark on a lower product may be only metastable too. Members can also differ in their cell, as each one's coverage shows, and unlike surfaces in their slab's thickness and in how fully they're ended."], "members": [{"member": "H", "note": "1.1 per nm²; H bonded to the surface's O at 0.99 Å; on a denser k-mesh than usual; this state may have a partly filled band, so its energy may depend more than usual on the coverage; its class is unchecked against measurements; its own record has a doubt", "r²SCAN+rVV10": -0.37, "rev-vdW-DF2": -0.74, "RPBE-D3": -0.54}, {"member": "N", "note": "1.1 per nm²; hydrogen-bonded; the search also met a lower product of a reaction, at -2.10 eV in r²SCAN+rVV10; its class is unchecked against measurements", "r²SCAN+rVV10": -0.11, "rev-vdW-DF2": -0.14, "RPBE-D3": -0.15, "HSE06-D3": -0.09, "ωB97M-V": -0.07}, {"member": "O", "note": "1.1 per nm²; O bonded to the surface's O at 1.50 Å, hydrogen-bonded; the search also met a lower product of a reaction, at -1.96 eV in r²SCAN+rVV10; its class is unchecked against measurements", "r²SCAN+rVV10": -0.9, "rev-vdW-DF2": -1.35, "RPBE-D3": -1.07, "HSE06-D3": -0.81, "ωB97M-V": -0.83}, {"member": "F", "note": "1.1 per nm²; hydrogen-bonded; on a denser k-mesh than usual; this state may have a partly filled band, so its energy may depend more than usual on the coverage; the search also met a lower product of a reaction, at -2.39 eV in r²SCAN+rVV10; its class is unchecked against measurements; its own record has a doubt", "r²SCAN+rVV10": -2.0, "rev-vdW-DF2": -2.59, "RPBE-D3": -2.3}, {"member": "Cl", "note": "1.1 per nm²; hydrogen-bonded; on a denser k-mesh than usual; this state may have a partly filled band, so its energy may depend more than usual on the coverage; its class is unchecked against measurements; its own record has a doubt", "r²SCAN+rVV10": -1.36, "rev-vdW-DF2": -1.63, "RPBE-D3": -1.59}], "agreement": {"margin": 0.05, "all methods": {"on_each_member's_sign": {"agree": 5, "disagree": 0}, "on_each_pair's_order": {"agree": 10, "disagree": 0}}, "rev-vdW-DF2 against r²SCAN+rVV10": {"on_each_member's_sign": {"agree": 5, "disagree": 0}, "on_each_pair's_order": {"agree": 10, "disagree": 0}, "mean_difference": -0.342, "mean_absolute_difference_as_percent_of_the_mean_size": 36.1, "mean_absolute_difference_in_changes_between_members_as_percent_of_their_mean_size": 27.3}, "RPBE-D3 against r²SCAN+rVV10": {"on_each_member's_sign": {"agree": 5, "disagree": 0}, "on_each_pair's_order": {"agree": 10, "disagree": 0}, "mean_difference": -0.182, "mean_absolute_difference_as_percent_of_the_mean_size": 19.2, "mean_absolute_difference_in_changes_between_members_as_percent_of_their_mean_size": 12.2}, "HSE06-D3 against r²SCAN+rVV10": {"on_each_member's_sign": {"agree": 2, "disagree": 0}, "on_each_pair's_order": {"agree": 1, "disagree": 0}, "mean_difference": 0.055, "mean_absolute_difference_as_percent_of_the_mean_size": 10.9, "mean_absolute_difference_in_changes_between_members_as_percent_of_their_mean_size": 8.9}, "ωB97M-V against r²SCAN+rVV10": {"on_each_member's_sign": {"agree": 2, "disagree": 0}, "on_each_pair's_order": {"agree": 1, "disagree": 0}, "mean_difference": 0.055, "mean_absolute_difference_as_percent_of_the_mean_size": 10.9, "mean_absolute_difference_in_changes_between_members_as_percent_of_their_mean_size": 3.8}}}]}